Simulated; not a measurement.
{"formula": "Ge2P2S6", "space_group": "Pc", "property": "dielectric response", "method": {"name": "r²SCAN perturbation theory for the field, and r²SCAN+rVV10 finite displacements for the vibrations, at 0 K", "program": "dft", "known_error": "In our tests against measurements, in r²SCAN, electronic permittivities of main-group and closed-shell compounds were typically 4% too high (65 crystals), and static ones under 20 were 4% off (85, mostly measured at room temperature)."}, "notes": ["The indices and the reflectance, at normal incidence, hold well below the gap and above the vibrations, and the polarisability is by Clausius and Mossotti's relation. A single permittivity is a mean over directions, and the single index and the reflectance follow from the mean electronic permittivity. The principal indices are listed lowest first, and the birefringence is their spread.", "Tensors have x along a and y in the plane of a and b, and a Born tensor is that of the atom at its site's listed position, with a row for each direction of the field. An element's sites are numbered in the structure's order.", "The listed frequencies are harmonic, at Γ and transverse, with each degenerate set given once. Stability away from Γ wasn't calculated.", "The static permittivity is for a cell that keeps its shape, so it leaves out any part from a piezoelectric strain.", "The remaining notes are on the crystal's structure and ground state.", "The gap in r²SCAN+rVV10 is typically 20 to 30% too narrow, by our tests."], "values": {"static_permittivity": 13.4, "electronic_permittivity": 6.33, "ionic_permittivity": 7.04, "refractive_index": 2.52, "principal_refractive_indices": [2.405, 2.456, 2.681], "birefringence": 0.276, "reflectance_below_the_gap": 0.186, "electronic_polarisability_Å3_per_formula_unit": 34.8, "static_permittivity_tensor": [[18.3, 0, -5.1], [0, 9.85, 0], [-5.1, 0, 12.0]], "electronic_permittivity_tensor": [[6.97, 0, -0.5], [0, 6.03, 0], [-0.5, 0, 5.99]], "born_charges_e": [{"site": "Ge1", "mean": 2.76, "tensor": [[2.61, -0.49, -0.9], [-0.43, 3.01, 0.47], [-0.98, 0.97, 2.67]]}, {"site": "Ge2", "mean": 2.58, "tensor": [[3.8, 0.44, 0.27], [-0.08, 2.14, 0.13], [0.23, 0.3, 1.81]]}, {"site": "P1", "mean": 2.06, "tensor": [[1.9, 0.67, -0.54], [1.07, 0.96, 0.19], [-0.16, -1.18, 3.3]]}, {"site": "P2", "mean": 2.19, "tensor": [[3.53, 0.52, 0.21], [0.47, 1.89, -1.17], [-0.04, -0.14, 1.16]]}, {"site": "S1", "mean": -1.6, "tensor": [[-2.6, 0.04, -0.59], [0.14, -1.76, -0.11], [-0.2, -0.02, -0.46]]}, {"site": "S2", "mean": -1.67, "tensor": [[-1.98, -0.89, -0.22], [-0.63, -1.24, -0.66], [-0.22, -0.19, -1.77]]}, {"site": "S3", "mean": -1.56, "tensor": [[-2.87, 0.12, 0.54], [0.18, -0.78, 0.33], [0.35, 0.06, -1.02]]}, {"site": "S4", "mean": -1.43, "tensor": [[-1.06, 0.57, 0.19], [0.67, -1.3, -0.26], [-0.13, -0.47, -1.94]]}, {"site": "S5", "mean": -1.71, "tensor": [[-1.9, 0.42, 0.81], [0.71, -0.75, -0.14], [1.1, 0.3, -2.49]]}, {"site": "S6", "mean": -1.62, "tensor": [[-1.44, 0.13, 0.22], [0.36, -2.16, 0.67], [0.05, 0.49, -1.25]]}], "infrared_active_frequencies_cm-1": [48, 51, 62, 66, 72, 76, 77, 84, 91, 96, 106, 113, 116, 116, 121, 128, 130, 140, 141, 158, 158, 171, 171, 176, 181, 186, 190, 214, 215, 224, 230, 231, 234, 238, 254, 255, 260, 280, 283, 293, 294, 312, 315, 379, 380, 442, 445, 543, 545, 559, 562, 567, 571, 574, 576, 597, 617], "permittivity_that_each_adds": [0.98, 0.0, 0.77, 0.04, 0.05, 0.03, 0.09, 0.56, 0.0, 0.45, 0.05, 0.11, 0.69, 0.08, 0.36, 0.14, 0.22, 0.02, 0.07, 0.07, 0.27, 0.24, 0.02, 0.02, 0.0, 0.02, 0.11, 0.13, 0.0, 0.06, 0.01, 0.11, 0.0, 0.42, 0.0, 0.01, 0.04, 0.17, 0.14, 0.01, 0.02, 0.01, 0.0, 0.0, 0.0, 0.01, 0.03, 0.02, 0.0, 0.02, 0.0, 0.14, 0.01, 0.01, 0.07, 0.12, 0.01], "other_optical_frequencies_cm-1": [], "highest_polar_longitudinal_frequency_cm-1": 618}, "structure": {"cell": {"a": 6.398, "b": 7.442, "c": 11.456, "beta": 123.29}, "sites": [["Ge", "2a", 0, 0.0947, 0], ["Ge", "2a", 0.4294, 0.3554, 0.4645], ["P", "2a", 0.8321, 0.1365, 0.2346], ["P", "2a", 0.8292, 0.3556, 0.3659], ["S", "2a", 0.0524, 0.4567, 0.8591], ["S", "2a", 0.2018, 0.0715, 0.3388], ["S", "2a", 0.4757, 0.4519, 0.276], ["S", "2a", 0.649, 0.0689, 0.7574], ["S", "2a", 0.6759, 0.2262, 0.0384], ["S", "2a", 0.9667, 0.2328, 0.5529]], "relaxed_in": "r²SCAN+rVV10", "starting_structure": "a guess, made by putting other elements into another crystal's structure, and relaxing or resizing it with learned potentials"}, "ground_state": {"method": "r²SCAN+rVV10", "program": "dft", "energy_above_hull_meV_per_atom": 19, "magnetic_order": "none"}, "notes_on_the_results": {"notes": ["Light that passes straight through the layers has indices of 2.405 and 2.681, which differ by 0.276.", "For a field straight across the layers the static permittivity is 9.85. Of the 7.04 that the ions add to the mean permittivity, 0.98 comes from the vibration at 48 cm⁻¹ (kinetic energy 57% Ge and 35% S), 0.77 from that at 62 cm⁻¹ (58% Ge and 38% S) and 0.69 from that at 116 cm⁻¹ (64% S and 31% Ge). The polar vibrations' mean frequency, weighted by what each adds and taken over inverse squares, is 85 cm⁻¹.", "The lowest optical vibration's kinetic energy is 57% Ge and 35% S, and the highest one's 64% P and 36% S."]}, "run_times": {"this_property": ["r²SCAN+rVV10 finite-difference Γ-point phonons with their ground state (20 atoms, 36 k-points): 6.3 min on 16 vCPUs (Intel Xeon).", "r²SCAN DFPT permittivity and Born charges with their ground state (20 atoms, 36 k-points, further k-points of its own for the field's response): 48 s on 16 vCPUs (Intel Xeon).", "Together these used 1.9 vCPU-hours."]}}